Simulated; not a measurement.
{"material": "perovskite CaTiO₃ with 1 Ca vacancy and 1 O vacancy in 8 formula units, in the lowest arrangement found, stress-free", "wanted": "its energy against competing phases", "series": ["perovskite ATiO₃ with 1 A vacancy and 1 O vacancy in 8 formula units, in the lowest arrangement found, stress-free: A changes"], "method": "Plane-wave PAW DFT in VASP 6.6.1 (a patched build, r10), at 0 K and without spin, in a neutral periodic cell, Ca₇Ti₈O₂₃. It has a cutoff of 600 eV, mostly the GW potentials, a correction for Pulay stress, and 8 k-points, moved a quarter of a step off Γ. The learned potential PET-MAD relaxed all 2 distinct arrangements of the added and missing atoms. It then searched for distortions from 35 shaken starts, and PBEsol relaxed its lowest 3 minima and went on from the lowest. Each functional relaxed the atoms and the lattice itself, and went on downhill wherever a vibration at Γ was unstable, alone or with a strain, whose stiffness was taken from the learned potential. So only distortions with this cell's period were tried. PBEsol then relaxed the cell again from forms in which some or all of its oppositely polarised chains of octahedra were made parallel. None ended in another form of this phase that was clearly lower. Each other phase has its own search and relaxations, in a cell and on a k-mesh of its own. HSE06's energies are for the r²SCAN+rVV10 structures, as PBEsol's on a fine k-mesh plus the hybrid's change from it on a coarse one.", "definitions": "A formula unit is that of the undoped host, CaTiO₃, with its share of any added or missing atoms. Energies have no zero-point or thermal part, and no surfaces. A cell's framework is the bonds of the cations on Ti's sites, up to 1.3 times each one's mean length. The cell counts as its phase while it keeps most of the ideal framework's bonds, gains few others, and keeps roughly its shape, so it may be tilted, distorted, or rebuilt around a dopant. Coordinations are Hoppe's effective ones. Other compounds of these elements, which weren't tried, may lie lower.", "known_errors": ["These energies have no check against measurements for such oxides.", "In four cases, finer k-meshes moved these energies by up to 1.5 meV per formula unit (6% of that difference), and HSE06's by up to 4 meV (1% of that one).", "A doped cell is one arrangement, and not an average over them. So the arrangement, and the cell's shape, can decide the sign of a change, and of a trend with the share.", "The learned potential slightly favours polar forms. Of the first 135 cells that were searched again from another seed, two ended lower, by 1 and 4 meV per formula unit. "], "a_formula_unit_could_split_into": {"perovskite CaTiO₃": 0.875, "rutile TiO₂": 0.125}, "its energy over the compounds into which it could split, in meV per formula unit": {"r²SCAN+rVV10": 317.6, "PBEsol": 260.7, "LDA": 300.4, "HSE06": 256.6, "methods_agree_on_the_sign": "yes"}, "each_phase_in_r²SCAN+rVV10": {"perovskite": {"space_group": "P1", "a_b_c_A": [3.835, 3.818, 3.79], "volume_per_formula_unit_A3": 55.49, "mean_bond_A_and_coordination": {"Ca": [2.459, 7.6], "Ti": [1.924, 5.4]}, "framework's_bonds": {"ideal": 46, "lost": 0, "new": 0}, "largest_shift_from_an_ideal_site_A": 0.7, "HSE06_gap_eV": 4.07}, "perovskite CaTiO₃": {"space_group": "Pnma", "a_b_c_A": [3.813, 3.813, 3.802], "volume_per_formula_unit_A3": 55.25, "mean_bond_A_and_coordination": {"Ca": [2.462, 7.7], "Ti": [1.953, 6.0]}, "framework's_bonds": {"ideal": 24, "lost": 0, "new": 0}, "largest_shift_from_an_ideal_site_A": 0.44, "HSE06_gap_eV": 3.97}, "rutile TiO₂": {"space_group": "P4_2/mnm", "a_b_c_A": [4.584, 4.584, 2.951], "volume_per_formula_unit_A3": 31.0, "mean_bond_A_and_coordination": {"Ti": [1.954, 6.0]}, "framework's_bonds": {"ideal": 48, "lost": 0, "new": 0}, "largest_shift_from_an_ideal_site_A": 0.0, "HSE06_gap_eV": 3.4}}, "run_times": ["a search with the learned potential PET-MAD, 3 runs (20 to 38 atoms): 63 to 201 s each on 16 vCPUs (AMD EPYC, Intel Xeon).", "PBEsol permittivity and Born charges by perturbation theory in Quantum ESPRESSO (38 atoms): 2,704 s on 32 vCPUs (AMD EPYC).", "PBEsol forces on displaced atoms in Quantum ESPRESSO, 3 runs (38 atoms): 548 to 1,127 s each on 32 vCPUs (AMD EPYC, Intel Xeon)."]}